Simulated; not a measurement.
{"material": "P6₃mc GaN(11-20) on Pbcn MgNb₂O₆(100)", "family": "junctions of semiconductors and insulators", "design": {"substrate": "MgNb2O6", "film": "GaN", "fit": 1}, "method": "One abrupt interface between two stoichiometric slabs in vacuum, at 0 K, with the film strained to the substrate. Indices are on the axes of each space group's standard setting. Each crystal was relaxed beforehand in r²SCAN+rVV10 in VASP. The learned potential PET-MAD ranked its faces and endings, and with D3 chose the arrangement, and but for magnetic metals and some other magnets set the film's thinning and inner displacements and each slab's far face, which DFT holds as they are. r²SCAN+rVV10 in our DFT code (PAW, 480 eV, dipole correction) relaxed up to 6 Å on each side of the interface, and the same atoms of each slab alone, for up to three pairs of endings. The values are those of the pair with the highest work of separation less the cost of its two cuts, which is the potential's less what the bare slabs gain in DFT. Band edges are those of the unstrained bulk crystals in HSE06, plus any spin–orbit shift from r²SCAN in VASP, lined up by the atoms' potentials in each slab's middle, and followed to the interface along any field there.", "check_against_measurements": {"summary": "The valence offsets were compared with published measurements on 103 pairs, whatever face was measured, and the conduction offsets on 40, many of them derived from measured gaps. They were 0.91 and 0.93 eV off (root mean square). Half of the valence offsets were within 0.38 eV, but 19 missed by over 1 eV, and the worst by 3.9 eV. Sorted afterwards, those with a face that is said to be made neutral by a partly filled plane, or with a warning of a field, did no better than predicting no change, and those with a gap of over 6 eV were about 1.2 eV off. The work and the dipole are unchecked. About a fifth of the library was added after this comparison: most of its magnets, ordered alloys and semimetals, every crystal of over 24 atoms, and those with Pr, Nd or a noble gas.", "properties": {"valence offset": {"bar": "missed, with a mean error in a change of 0.92 eV, against a bar of 0.35 and 1.76 for predicting no change", "least_change_taken_as_resolved": "0.95 eV"}, "conduction offset": {"bar": "missed, with a mean error in a change of 0.70 eV, against a bar of 0.35 and 1.42 for predicting no change", "least_change_taken_as_resolved": "0.95 eV"}}}, "warnings": ["Only those faces of MgNb₂O₆ that have small cells were tried, so it may have one of lower energy.", "Nothing tests how far the two crystals would react in time, or whether this interface could be grown. Other faces, endings or oxygen contents can give very different values."], "caution": "Some of these results are doubtful; see the notes after them.", "substrate": {"formula": "MgNb2O6", "space_group": "Pbcn", "lattice_lengths_A": [14.157, 5.684, 5.014], "face": "(100)", "cells_in_the_ending": 1, "outer_planes_before_relaxing": "Mg, O₄ at 1.2 Å, Nb₂ at 2.3 Å (the cut goes through a plane of Mg₂, and leaves it partly filled, with Mg)", "on_the_relaxed_bare_face": "each element's outermost atom lies at a depth of 0.0 Å for Mg, 0.4 Å for O and 1.5 Å for Nb", "hse06_gap_eV": 5.18, "r2scan_rvv10_gap_without_spin_orbit_coupling_eV": 4.09, "spin_orbit_coupling_included": true, "bare_ionisation_energy_eV": 6.73, "bare_electron_affinity_eV": 1.55}, "film": {"formula": "GaN", "space_group": "P6_3mc", "lattice_lengths_A": [3.182, 3.182, 5.183], "face": "(11-20)", "cells_in_the_ending": 1, "outer_planes_before_relaxing": "Ga₂N₂, Ga₂N₂ at 1.6 Å", "on_the_relaxed_bare_face": "each element's outermost atom lies at a depth of 0.0 Å for N and 0.2 Å for Ga", "note": "The lattice lengths are the unstrained crystal's, and the bare levels the strained film's.", "hse06_gap_eV": 3.2, "r2scan_rvv10_gap_without_spin_orbit_coupling_eV": 2.32, "spin_orbit_coupling_included": true, "bare_ionisation_energy_eV": 6.61, "bare_electron_affinity_eV": 3.41}, "fit": "1 cell of GaN(11-20) on 1 of MgNb₂O₆(100), with [0001] along [001], in 28.5 Å² and 102 atoms; the film is strained by +3.1% and −3.2% in the plane and −0.1% along its normal", "values": {"valence_offset_eV": 1.99, "conduction_offset_eV": 0.01, "work_of_separation_J_per_m2": 1.51, "shortest_distance_across_A": 2.01, "interface_dipole_eV": 1.87, "alignment": "between types I and II, as the two conduction edges are nearly level"}, "standard_errors": {}, "definitions": {"valence_offset_eV": "The film's valence edge less the substrate's.", "conduction_offset_eV": "The film's conduction edge less the substrate's.", "work_of_separation_J_per_m2": "The energy to part the interface into two relaxed slabs, with the film still strained.", "shortest_distance_across_A": "The shortest distance between an atom of the substrate and one of the film.", "interface_dipole_eV": "How far joining raises the film's levels against the substrate's, from where a common vacuum level puts them."}, "search": ["the learned potential PET-MAD, with D3's dispersion, relaxed 32 placings, and has a work of separation of 1.50 J/m² for this one", "MgNb₂O₆ ends, before relaxing and in one cell of its face, in Mg, O₄ at 1.2 Å, Nb₂ at 2.3 Å (the cut goes through a plane of Mg₂, and leaves it partly filled, with Mg)", "GaN ends, before relaxing and in one cell of its face, in Ga₂N₂, Ga₂N₂ at 1.6 Å"], "other_endings": [], "bonding": "shortest distance across 2.01 Å (N–Mg, the film's atom first); contacts within 1.17 times their covalent radii and 0.7 Å of both atoms' shortest: N–Mg 3.5 per nm² at 2.01 Å, Ga–O 3.5 per nm² at 2.03 Å", "structure": {"cell_A": [[5.014, 0.0, 0.0], [0.0, 5.684, 0.0], [0.0, 0.0, 53.76]], "symbols": "Mg O O O O Nb Nb O O O O Nb Nb O O O O Mg Mg O O O O Nb Nb O O O O Nb Nb O O O O Mg Mg O O O O Nb Nb O O O O Nb Nb O O O O Mg Ga Ga N N Ga Ga N N Ga Ga N N Ga Ga N N Ga Ga N N Ga Ga N N Ga Ga N N Ga Ga N N Ga Ga N N Ga Ga N N Ga Ga N N Ga Ga N N", "substrate_atoms": 54, "positions_from_the_learned_potential_A": [[4.0, 4.14, 7.21], [3.19, 2.43, 7.55], [0.67, 3.43, 7.73], [0.05, 0.31, 7.77], [2.66, 5.32, 7.83], [3.71, 1.19, 8.72], [1.22, 4.66, 8.89], [2.06, 0.81, 9.96], [4.57, 4.96, 10.03], [4.62, 2.15, 10.17], [2.13, 3.56, 10.21], [1.23, 1.8, 11.4], [3.75, 3.89, 11.41], [2.87, 2.24, 12.32], [0.36, 3.44, 12.32], [0.44, 0.64, 12.54], [2.95, 5.04, 12.54], [3.76, 0.94, 13.66], [1.25, 4.75, 13.66], [4.57, 5.04, 14.78], [2.07, 0.64, 14.78], [2.15, 3.44, 15.01], [4.65, 2.24, 15.01], [3.77, 3.89, 15.92], [1.26, 1.79, 15.92], [0.4, 3.54, 17.12], [2.91, 2.14, 17.12], [2.91, 4.98, 17.28], [0.4, 0.7, 17.28], [1.26, 4.64, 18.48], [3.77, 1.05, 18.48], [4.65, 5.08, 19.4], [2.15, 0.6, 19.4], [2.07, 3.49, 19.62], [4.57, 2.2, 19.62], [1.25, 1.9, 20.74], [3.76, 3.78, 20.74], [2.95, 2.2, 21.86], [0.44, 3.49, 21.86], [0.36, 0.6, 22.08], [2.87, 5.08, 22.08], [3.76, 1.06, 23.0], [1.24, 4.65, 22.97], [2.11, 0.66, 24.27], [4.64, 5.02, 24.2], [4.63, 2.09, 24.38], [2.1, 3.52, 24.32], [1.3, 1.79, 25.64], [3.74, 3.87, 25.5], [2.89, 2.28, 26.38], [0.4, 3.45, 26.34], [0.77, 0.88, 27.23], [3.11, 4.89, 26.84], [1.27, 4.72, 27.5], [0.46, 4.68, 46.31], [2.97, 0.49, 46.31], [3.67, 4.47, 46.55], [1.17, 0.69, 46.55], [0.57, 1.66, 45.0], [3.08, 3.5, 45.0], [3.66, 1.65, 44.96], [1.15, 3.51, 44.96], [0.57, 4.49, 43.35], [3.08, 0.68, 43.34], [3.65, 4.48, 43.38], [1.14, 0.68, 43.38], [0.57, 1.64, 41.78], [3.08, 3.53, 41.78], [3.66, 1.65, 41.78], [1.15, 3.51, 41.78], [0.57, 4.48, 40.19], [3.08, 0.68, 40.19], [3.66, 4.49, 40.19], [1.15, 0.67, 40.19], [0.57, 1.64, 38.6], [3.08, 3.53, 38.6], [3.66, 1.65, 38.6], [1.15, 3.51, 38.6], [0.57, 4.48, 37.01], [3.08, 0.68, 37.01], [3.66, 4.49, 37.01], [1.15, 0.67, 37.01], [0.57, 1.64, 35.42], [3.08, 3.53, 35.42], [3.66, 1.65, 35.42], [1.15, 3.51, 35.42], [0.58, 4.49, 33.84], [3.08, 0.69, 33.84], [3.66, 4.5, 33.86], [1.14, 0.68, 33.82], [0.57, 1.64, 32.21], [3.08, 3.52, 32.3], [3.65, 1.65, 32.27], [1.15, 3.52, 32.26], [0.58, 4.51, 30.67], [3.08, 0.68, 30.64], [3.67, 4.51, 30.71], [1.15, 0.69, 30.59], [0.5, 1.73, 29.01], [3.02, 3.32, 29.39], [3.67, 1.65, 29.15], [1.19, 3.54, 29.13]], "relaxed_positions_A": [[4.0, 4.14, 7.21], [3.19, 2.43, 7.55], [0.67, 3.43, 7.73], [0.05, 0.31, 7.77], [2.66, 5.32, 7.83], [3.71, 1.19, 8.72], [1.22, 4.66, 8.89], [2.06, 0.81, 9.96], [4.57, 4.96, 10.03], [4.62, 2.15, 10.17], [2.13, 3.56, 10.21], [1.23, 1.8, 11.4], [3.75, 3.89, 11.41], [2.87, 2.24, 12.32], [0.36, 3.44, 12.32], [0.44, 0.64, 12.54], [2.95, 5.04, 12.54], [3.76, 0.94, 13.66], [1.25, 4.75, 13.66], [4.57, 5.04, 14.78], [2.07, 0.64, 14.78], [2.15, 3.44, 15.01], [4.65, 2.24, 15.01], [3.77, 3.89, 15.92], [1.26, 1.79, 15.92], [0.4, 3.54, 17.12], [2.91, 2.14, 17.12], [2.91, 4.98, 17.28], [0.4, 0.7, 17.28], [1.26, 4.64, 18.48], [3.77, 1.05, 18.48], [4.65, 5.08, 19.4], [2.15, 0.6, 19.4], [2.07, 3.49, 19.62], [4.57, 2.2, 19.62], [1.25, 1.9, 20.74], [3.76, 3.78, 20.74], [2.95, 2.2, 21.86], [0.44, 3.49, 21.86], [0.36, 0.6, 22.08], [2.87, 5.08, 22.08], [3.75, 1.05, 23.01], [1.24, 4.64, 22.98], [2.12, 0.66, 24.26], [4.65, 5.02, 24.21], [4.63, 2.09, 24.38], [2.11, 3.52, 24.32], [1.3, 1.78, 25.65], [3.73, 3.87, 25.5], [2.89, 2.27, 26.38], [0.4, 3.44, 26.34], [0.75, 0.86, 27.22], [3.1, 4.89, 26.83], [1.27, 4.7, 27.51], [0.47, 4.66, 46.33], [2.98, 0.47, 46.33], [3.68, 4.45, 46.57], [1.18, 0.67, 46.57], [0.58, 1.64, 45.02], [3.09, 3.49, 45.02], [3.67, 1.63, 44.98], [1.16, 3.5, 44.98], [0.58, 4.47, 43.37], [3.09, 0.66, 43.37], [3.66, 4.47, 43.4], [1.15, 0.66, 43.4], [0.59, 1.62, 41.81], [3.09, 3.51, 41.8], [3.67, 1.64, 41.8], [1.16, 3.5, 41.81], [0.59, 4.47, 40.22], [3.09, 0.67, 40.21], [3.67, 4.48, 40.21], [1.16, 0.66, 40.22], [0.59, 1.62, 38.63], [3.09, 3.51, 38.62], [3.67, 1.64, 38.62], [1.16, 3.5, 38.63], [0.59, 4.47, 37.04], [3.09, 0.67, 37.03], [3.67, 4.48, 37.03], [1.16, 0.66, 37.04], [0.59, 1.62, 35.45], [3.09, 3.51, 35.44], [3.67, 1.64, 35.44], [1.16, 3.5, 35.45], [0.59, 4.47, 33.86], [3.09, 0.67, 33.86], [3.67, 4.49, 33.87], [1.16, 0.66, 33.84], [0.58, 1.63, 32.23], [3.1, 3.5, 32.32], [3.66, 1.63, 32.29], [1.16, 3.5, 32.28], [0.59, 4.49, 30.69], [3.09, 0.67, 30.66], [3.68, 4.5, 30.72], [1.16, 0.67, 30.61], [0.51, 1.71, 29.04], [3.03, 3.31, 29.39], [3.68, 1.63, 29.16], [1.2, 3.52, 29.14]], "largest_force_eV_per_A": 0.047}, "notes_on_the_results": {"warnings": ["MgNb₂O₆'s bare levels, and so the dipole, are those of its partly filled plane, and may be far from a real surface's. So may the line-up, where the crystals hardly bond."]}, "run_times": ["structure search with the learned potential PET-MAD and D3 (102 atoms): 566 s on 16 vCPUs (AMD EPYC).", "r²SCAN+rVV10 potentials and edges of a bulk crystal in our DFT code, 2 runs (4 to 36 atoms): 6 to 7 s each on 16 vCPUs (AMD EPYC, Intel Xeon).", "HSE06 band edges of a bulk crystal in our DFT code (36 atoms): 15 s on 60 vCPUs (AMD EPYC).", "HSE06 band edges of a bulk crystal in our DFT code (4 atoms): 9 s on 16 vCPUs (Intel Xeon).", "r²SCAN+rVV10 relaxation of a slab in our DFT code, 3 runs (48 to 102 atoms): 27 to 238 s each on 16 vCPUs (AMD EPYC).", "r²SCAN+rVV10 single point of a slab in our DFT code, 3 runs (48 to 102 atoms): 14 to 52 s each on 16 vCPUs (AMD EPYC)."]}